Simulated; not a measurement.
{"material": "amorphous Si₇₈Mg₂₂ oxide", "family": "silicate, aluminate and oxynitride glasses", "design": {"Al": 0, "Mg": 22, "Sr": 0, "La": 0, "Y": 0, "Sc": 0, "Ta": 0, "Ti": 0, "nitrogen": 0}, "nominal_atomic_percent": {"Si": 28.06, "Mg": 7.91, "O": 64.03}, "method": "One small cell of this glass, which a learned potential quenched from the melt. r²SCAN in the DFT code relaxed the atoms without spin, in a cell whose volume the potential had set, and HSE06 was run on the result. A gap lies between a cell's highest filled and lowest empty levels at Γ, so tail and defect states count. The formation energy is from the elements' crystals and O₂ and N₂ molecules, with no correction. The quench is many orders of magnitude faster than any real melt's, and the glass has no hydrogen or pores, so a deposited film may be denser or lighter. This composition may crystallise or unmix when it is really melted.", "check_against_measurements": "None of these values has been checked against measurements.", "atoms_in_the_cell": {"Mg": 6, "O": 50, "Si": 22}, "shows_crystalline_order": false, "formation_energy_ev_per_atom": -2.889, "r2scan_gap_ev": 4.55, "hse06_gap_ev": 5.637, "relaxation": {"converged": true, "steps": 7, "energy_change_ev": -0.084, "largest_force_left_ev_per_angstrom": 0.023}, "structure_from_the_learned_potential": {"cubic_cell_side_angstrom": 10.408, "positions_angstrom": {"Mg": [[8.23, 4.863, 4.578], [5.497, 1.98, 0.875], [4.044, 1.474, 8.673], [6.307, 9.645, 5.231], [7.535, 7.634, 3.707], [8.331, 2.54, 2.779]], "O": [[5.948, 5.693, 2.383], [1.561, 7.001, 4.929], [2.849, 8.913, 0.204], [7.895, 8.258, 1.85], [7.911, 7.181, 7.698], [0.438, 6.394, 2.523], [1.663, 2.735, 9.699], [0.471, 4.506, 0.887], [5.816, 8.773, 3.556], [3.922, 10.109, 2.314], [8.677, 2.027, 6.923], [4.402, 7.694, 8.903], [8.7, 9.827, 7.567], [7.059, 3.213, 4.211], [2.464, 3.16, 4.552], [0.179, 8.813, 3.722], [3.777, 6.57, 1.039], [6.851, 6.307, 5.324], [8.438, 4.752, 6.594], [4.631, 2.441, 3.134], [6.133, 5.119, 7.71], [0.503, 1.141, 7.905], [3.76, 1.063, 0.189], [9.189, 10.164, 0.572], [9.521, 4.06, 3.212], [1.366, 0.111, 1.443], [0.046, 3.72, 7.836], [5.402, 2.834, 9.264], [9.524, 0.66, 3.025], [6.291, 5.143, 10.262], [9.239, 6.633, 4.43], [8.153, 9.32, 4.686], [5.352, 8.467, 0.882], [4.772, 3.259, 5.695], [10.174, 0.319, 5.552], [3.144, 5.286, 6.049], [2.138, 2.629, 1.937], [6.123, 8.932, 7.194], [3.959, 6.754, 3.875], [8.43, 5.498, 1.436], [10.142, 2.084, 1.039], [3.491, 4.64, 2.558], [2.571, 2.885, 7.253], [3.922, 10.164, 7.819], [3.798, 7.857, 6.307], [6.573, 0.114, 1.432], [5.849, 0.985, 4.978], [7.929, 3.609, 8.877], [6.957, 3.244, 1.484], [7.349, 9.011, 9.619]], "Si": [[6.922, 4.867, 1.316], [7.562, 8.739, 8.052], [3.131, 6.747, 5.291], [6.357, 4.119, 8.998], [4.321, 5.999, 2.476], [5.433, 9.463, 2.18], [0.259, 7.186, 3.952], [4.451, 8.693, 7.582], [9.559, 9.935, 4.276], [7.239, 5.948, 6.827], [8.864, 3.506, 7.572], [4.08, 7.86, 0.092], [3.151, 3.175, 3.068], [9.597, 0.674, 7.02], [7.761, 9.38, 0.763], [2.941, 10.33, 1.007], [1.055, 3.022, 0.782], [1.186, 2.613, 8.148], [5.655, 2.464, 4.529], [3.226, 3.673, 5.916], [10.231, 0.524, 1.51], [9.913, 5.134, 2.054]]}}, "structure_relaxed_by_dft": {"cubic_cell_side_angstrom": 10.408, "positions_angstrom": {"Mg": [[8.238, 4.892, 4.582], [5.536, 1.942, 0.847], [4.078, 1.446, 8.65], [6.311, 9.665, 5.231], [7.549, 7.652, 3.703], [8.331, 2.546, 2.841]], "O": [[5.913, 5.642, 2.379], [1.559, 7.02, 4.909], [2.889, 8.915, 0.187], [7.942, 8.249, 1.858], [7.889, 7.193, 7.707], [0.439, 6.387, 2.521], [1.66, 2.734, 9.691], [0.449, 4.494, 0.887], [5.838, 8.783, 3.564], [3.956, 10.132, 2.305], [8.685, 2.054, 6.884], [4.433, 7.68, 8.911], [8.668, 9.861, 7.559], [7.05, 3.251, 4.243], [2.442, 3.154, 4.549], [0.17, 8.811, 3.7], [3.76, 6.552, 1.019], [6.836, 6.316, 5.333], [8.427, 4.764, 6.595], [4.631, 2.477, 3.165], [6.129, 5.112, 7.711], [0.484, 1.158, 7.899], [3.785, 1.049, 0.163], [9.211, 10.153, 0.568], [9.536, 4.058, 3.232], [1.396, 0.108, 1.434], [0.034, 3.738, 7.857], [5.415, 2.821, 9.245], [9.53, 0.658, 3.022], [6.288, 5.125, 10.269], [9.229, 6.649, 4.422], [8.152, 9.339, 4.682], [5.356, 8.433, 0.914], [4.749, 3.257, 5.727], [10.18, 0.32, 5.549], [3.118, 5.286, 6.018], [2.155, 2.623, 1.919], [6.115, 8.949, 7.197], [3.954, 6.768, 3.851], [8.411, 5.484, 1.476], [10.161, 2.069, 1.034], [3.415, 4.66, 2.58], [2.542, 2.889, 7.245], [3.901, 10.139, 7.818], [3.805, 7.843, 6.306], [6.588, 0.088, 1.43], [5.87, 1.012, 5.009], [7.924, 3.603, 8.869], [6.966, 3.218, 1.494], [7.355, 9.015, 9.629]], "Si": [[6.917, 4.842, 1.323], [7.552, 8.751, 8.054], [3.126, 6.754, 5.268], [6.358, 4.118, 8.995], [4.297, 5.984, 2.46], [5.443, 9.447, 2.187], [0.25, 7.189, 3.936], [4.446, 8.677, 7.59], [9.562, 9.928, 4.274], [7.225, 5.961, 6.831], [8.856, 3.522, 7.565], [4.099, 7.844, 0.091], [3.147, 3.178, 3.075], [9.584, 0.687, 7.001], [7.786, 9.36, 0.774], [2.973, 10.321, 0.999], [1.056, 3.021, 0.78], [1.165, 2.626, 8.145], [5.654, 2.488, 4.563], [3.203, 3.678, 5.903], [10.25, 0.515, 1.513], [9.91, 5.131, 2.067]]}}, "run_times": ["a learned potential's quench at 7 K/ps in LAMMPS, 4 melts to a run, 4 runs (398 to 400 atoms): 3,291 to 4,667 s each on 4 vCPUs (AMD EPYC, Intel Xeon).", "a learned potential's quench of 6 small cells in LAMMPS (78 atoms): 223 s on 4 vCPUs (AMD EPYC).", "r²SCAN relaxation, 6 runs (78 to 81 atoms): 28 to 48 s each on 16 vCPUs (Intel Xeon).", "r²SCAN single point, 6 runs (78 to 81 atoms): 6 to 16 s each on 16 vCPUs (AMD EPYC, Intel Xeon).", "HSE06 single point, 6 runs (78 to 81 atoms): 14 to 29 s each on 16 vCPUs (AMD EPYC, Intel Xeon)."]}